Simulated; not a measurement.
{"material": "Cmcm NbB(001) on Fddd BaAu₂P₄(001)", "family": "metals on semiconductors and insulators", "design": {"substrate": "BaAu2P4", "film": "NbB", "fit": 1}, "method": "One abrupt interface between two stoichiometric slabs in vacuum, at 0 K, with the film strained to the substrate. Indices are on the axes of each space group's standard setting. Each crystal was relaxed beforehand in r²SCAN+rVV10 in VASP. The learned potential PET-MAD ranked its faces and endings, and with D3 chose the arrangement, and but for magnetic metals and some other magnets set the film's thinning and inner displacements and each slab's far face, which DFT holds as they are. r²SCAN+rVV10 in our DFT code (PAW, 480 eV, dipole correction) relaxed up to 6 Å on each side of the interface, and the same atoms of each slab alone, for up to three pairs of endings. The values are those of the pair with the highest work of separation less the cost of its two cuts, which is the potential's less what the bare slabs gain in DFT. A further search with PET-MAD and D3 then tried BaAu₂P₄(001) with another cut, which needs a doubled cell. Its best pair of endings was relaxed in the same way, with its next if that was within 0.5 J/m², unless the potential put them over 1.5 J/m² behind the first search's best. They're ranked against single points of the first search's leading pair on that build, whose relaxed bare film they use where they share it. In that ranking the cuts' costs are from the bare slabs' DFT energies, with the potential's allowance for one face of a slab having relaxed more than the other. Any lead of under 0.4 J/m² then counts as a tie. Band edges are those of the unstrained bulk crystals in HSE06, plus any spin–orbit shift, lined up by the atoms' potentials in each slab's middle, and followed to the interface along any field there. The spin–orbit shifts of BaAu₂P₄ are from r²SCAN in VASP.", "check_against_measurements": {"summary": "The barriers were compared with published measurements on 249 pairs, whatever face was measured and with a pair's two barriers related by its measured gap, and were 0.45 eV off for electrons and 0.53 for holes (root mean square), with the largest misses on wide gaps. Their differences between two substrates under one metal beat predicting none, though for electrons only narrowly without the gaps of over 5 eV, but those between two metals on one substrate didn't: they were 0.44 eV off against 0.38, though 70% of those measured at 0.2 eV or more had the right sign. The works were compared with those of 62 pairs, mostly from liquid drops on ceramics or glass and then raised by 28% (the median by which the solid metals' calculated surface energies exceed their liquids' measured surface tensions), and were 0.76 J/m² too high on average, most of all on nitrides, SiC and diamond, and their differences were worse than predicting none (1.04 against 0.54 J/m²). The dipole is unchecked. Where two metals' barriers were calculated to differ by 0.65 eV or more, the measured difference was typically a third of that, so a ranking of metals is the calculation's, and may not hold in real contacts. The 25 electron barriers that were calculated at 0.6 eV or less, with 1.5 eV or more for holes, were 0.5 eV too low on average. About a fifth of the library was added after this comparison: most of its magnets, ordered alloys and semimetals, every crystal of over 24 atoms, and those with Pr, Nd or a noble gas. Eleven electron barriers with those metals, seven of them Cr's, were then 0.77 eV off, or 0.43 without Cr on BN, which was 2.2 eV too low. Three more were stopped unfinished.", "properties": {"electron barrier": {"bar": "missed, with an error in a change of substrate of 0.63 eV, against a bar of 0.40 and 1.31 for predicting no change", "least_change_taken_as_resolved": "0.65 eV"}, "hole barrier": {"bar": "missed, with an error in a change of substrate of 0.80 eV, against a bar of 0.40 and 1.71 for predicting no change", "least_change_taken_as_resolved": "0.8 eV"}}, "failed": {"a barrier's change between two metals on one substrate": "an error of 0.44 eV, against a bar of 0.40 and 0.38 for predicting no change", "work of separation": "an error in a change of 1.04 J/m², against a bar of 0.45 and 0.54 for predicting no change"}}, "known_limit": "Against measurements of liquid metals on crystals with a gap, this method's works of separation did worse than predicting no change. They are those of ideal, clean faces, and can be many times the measured ones, above all on diamond, SiC and nitrides. Our DFT code often warns that a k-mesh, which is shifted off Γ, lacks the crystal's symmetry. For 107 bulk crystals with that warning, the HSE06 gaps were within 0.1 eV of VASP's. Its effect on the slabs is untested.", "warnings": ["Nothing tests how far the two crystals would react in time, or whether this interface could be grown. Other faces, endings or oxygen contents can give very different values."], "caution": "Some of these results are doubtful; see the notes after them.", "substrate": {"formula": "BaAu2P4", "space_group": "Fddd", "lattice_lengths_A": [6.518, 8.895, 21.862], "face": "(001)", "cells_in_the_ending": 1, "outer_planes_before_relaxing": "AuP₂, Ba at 1.9 Å", "on_the_relaxed_bare_face": "each element's outermost atom lies at a depth of 0.0 Å for P, 0.3 Å for Au and 2.0 Å for Ba", "hse06_gap_eV": 0.75, "r2scan_rvv10_gap_without_spin_orbit_coupling_eV": 0.48, "spin_orbit_coupling_included": true, "bare_ionisation_energy_eV": null, "bare_electron_affinity_eV": null}, "film": {"formula": "NbB", "space_group": "Cmcm", "lattice_lengths_A": [3.292, 8.725, 3.164], "face": "(001)", "cells_in_the_ending": 1, "outer_planes_before_relaxing": "NbB, NbB at 1.6 Å", "on_the_relaxed_bare_face": "each element's outermost atom lies at a depth of 0.0 Å for Nb and 0.1 Å for B", "note": "The lattice lengths are the unstrained crystal's, and the bare levels the strained film's.", "bare_work_function_eV": 3.55}, "fit": "4 cells of NbB(001) on 2 of BaAu₂P₄(001), with [100] along [100], in 58.0 Å² and 134 atoms; the film is strained by +1.9% and −1.0% in the plane and −0.1% along its normal", "values": {"electron_barrier_eV": 0.44, "hole_barrier_eV": 0.31, "work_of_separation_J_per_m2": 2.96, "shortest_distance_across_A": 1.98, "interface_dipole_eV": null}, "standard_errors": {"electron_barrier_eV": 0.2, "hole_barrier_eV": 0.2, "interface_dipole_eV": null}, "definitions": {"electron_barrier_eV": "The substrate's conduction edge less the Fermi level.", "hole_barrier_eV": "The Fermi level less the substrate's valence edge.", "work_of_separation_J_per_m2": "The energy to part the interface into two relaxed slabs, with the film still strained.", "shortest_distance_across_A": "The shortest distance between an atom of the substrate and one of the film.", "interface_dipole_eV": "How far joining raises the film's levels against the substrate's, from where a common vacuum level puts them.", "standard_errors": "Rough allowances for tied endings, a field in a slab, charge in r²SCAN's bands or a semimetal's gap on the k-mesh. They aren't statistical, and leave out the method's own error."}, "search": ["the learned potential PET-MAD, with D3's dispersion, relaxed 32 placings in its first search and 32 more in its further one, and has a work of separation of 3.33 J/m² for the reported placing", "BaAu₂P₄ ends, before relaxing and in one cell of its face, in AuP₂, Ba at 1.9 Å", "NbB ends, before relaxing and in one cell of its face, in NbB, NbB at 1.6 Å"], "other_endings": null, "bonding": "shortest distance across 1.98 Å (B–P, the film's atom first); contacts within 1.17 times their covalent radii and 0.7 Å of both atoms' shortest: B–P 5.2 per nm² at 1.98–2.09 Å, B–Au 5.2 per nm² at 2.24–2.40 Å, Nb–P 13.8 per nm² at 2.46–2.70 Å, Nb–Au 6.9 per nm² at 2.71–2.94 Å", "structure": {"cell_A": [[-3.852, 5.257, 0.0], [-7.175, -5.257, 0.0], [0.0, 0.0, 51.84]], "symbols": "Au P P Ba P P Au Au P P Ba P P Au Au P P Ba P P Au Au P P Ba P P Au Au P P Ba P P Au Au P P Ba P P Au Au P P Ba P P Au Au P P Ba P P Au Au P P Ba P P Au Au P P Ba P P Au Nb B Nb B Nb B Nb B Nb B Nb B Nb B Nb B Nb B Nb B Nb B Nb B Nb B Nb B Nb B Nb B Nb B Nb B Nb B Nb B Nb B Nb B Nb B Nb B Nb B Nb B Nb B Nb B Nb B Nb B Nb B Nb B", "substrate_atoms": 70, "positions_from_the_learned_potential_A": [[-11.01, -0.01, 6.65], [-3.68, 2.93, 6.84], [-7.3, -2.95, 6.86], [-2.74, -0.0, 8.45], [-6.94, -3.55, 10.2], [-4.09, 3.55, 10.2], [-9.1, -2.63, 10.35], [-8.27, -0.0, 12.06], [-4.92, 0.92, 12.24], [-6.1, -0.92, 12.24], [-1.93, 2.63, 13.95], [-6.57, -0.29, 15.66], [-4.45, 0.29, 15.66], [-6.34, -2.63, 15.84], [-1.93, 2.63, 17.52], [-1.7, 0.29, 17.7], [-9.33, -0.29, 17.7], [-4.68, 2.63, 19.41], [-8.86, -0.92, 21.13], [-2.17, 0.92, 21.13], [-7.17, -5.26, 21.31], [-4.68, 2.63, 22.99], [-8.51, -1.7, 23.17], [-2.52, 1.7, 23.17], [-5.51, -0.0, 24.88], [-2.99, 2.34, 26.59], [-8.04, -2.34, 26.59], [-2.76, 0.0, 26.77], [-0.02, 0.02, 28.43], [-3.61, 2.93, 28.62], [-7.41, -2.9, 28.64], [-8.35, 0.14, 30.28], [-0.44, 0.58, 33.18], [-4.29, 3.01, 31.6], [-9.38, -2.06, 32.73], [-5.5, -0.01, 6.65], [-5.34, -2.33, 6.84], [-5.64, 2.3, 6.86], [-8.26, -0.0, 8.45], [-5.28, 1.71, 10.2], [-5.75, -1.71, 10.2], [-7.44, 2.63, 10.35], [-2.76, -0.0, 12.06], [-6.58, -4.33, 12.24], [-4.44, 4.33, 12.24], [-3.59, -2.63, 13.95], [-1.06, -0.29, 15.66], [-9.97, 0.29, 15.66], [-4.68, 2.63, 15.84], [-7.44, 2.63, 17.52], [-7.21, 0.29, 17.7], [-3.82, -0.29, 17.7], [-6.34, -2.63, 19.41], [-3.35, -0.92, 21.13], [-7.68, 0.92, 21.13], [-5.51, 0.0, 21.31], [-6.34, -2.63, 22.99], [-3.0, -1.7, 23.17], [-8.03, 1.7, 23.17], [0.0, 0.0, 24.88], [-4.65, -2.91, 26.59], [-6.38, 2.91, 26.59], [-8.27, 0.0, 26.77], [-5.5, 0.02, 28.48], [-5.3, -2.3, 28.62], [-5.73, 2.35, 28.62], [-2.67, -0.07, 30.41], [-4.88, 1.02, 32.4], [-6.79, -1.84, 32.18], [-7.2, 2.06, 32.73], [-6.89, 1.92, 45.19], [-9.18, 0.24, 45.11], [-5.56, -3.17, 43.69], [-3.46, -1.63, 43.61], [-6.96, 1.87, 42.07], [-9.09, 0.3, 42.05], [-5.57, -3.17, 40.48], [-3.43, -1.6, 40.48], [-6.96, 1.87, 38.9], [-9.09, 0.31, 38.9], [-5.58, -3.17, 37.3], [-3.43, -1.61, 37.33], [-6.96, 1.89, 35.72], [-9.09, 0.33, 35.72], [-5.68, -3.19, 34.04], [-3.39, -1.54, 34.25], [-9.51, -2.02, 45.19], [-4.63, 1.56, 45.11], [-4.86, 3.41, 43.69], [-9.94, -0.31, 43.61], [-2.41, 3.18, 42.07], [-4.54, 1.62, 42.05], [-4.87, 3.4, 40.48], [-9.91, -0.29, 40.48], [-2.41, 3.18, 38.9], [-4.54, 1.62, 38.9], [-4.87, 3.4, 37.31], [-9.9, -0.3, 37.33], [-2.42, 3.18, 35.7], [-4.5, 1.64, 35.74], [-4.89, 3.38, 34.08], [-9.91, -0.26, 34.24], [-4.96, -0.71, 45.19], [-7.25, -2.39, 45.11], [-7.48, -0.54, 43.69], [-5.39, 1.0, 43.61], [-5.03, -0.76, 42.07], [-7.17, -2.32, 42.05], [-7.49, -0.54, 40.48], [-5.36, 1.02, 40.48], [-5.04, -0.76, 38.9], [-7.16, -2.32, 38.89], [-7.5, -0.54, 37.3], [-5.36, 1.02, 37.32], [-5.03, -0.79, 35.71], [-7.16, -2.31, 35.71], [-7.46, -0.51, 34.13], [-5.33, 1.0, 34.32], [-7.59, -4.65, 45.19], [-2.7, -1.07, 45.11], [-2.93, 0.78, 43.69], [-8.01, -2.94, 43.61], [-0.48, 0.55, 42.07], [-2.61, -1.01, 42.05], [-2.94, 0.77, 40.48], [-7.98, -2.92, 40.48], [-0.48, 0.56, 38.91], [-2.62, -1.01, 38.9], [-2.95, 0.76, 37.31], [-7.99, -2.92, 37.33], [-0.49, 0.53, 35.79], [-2.58, -1.01, 35.76], [-2.95, 0.71, 34.16], [-8.01, -2.99, 34.28]], "relaxed_positions_A": [[-11.01, -0.01, 6.65], [-3.68, 2.93, 6.84], [-7.3, -2.95, 6.86], [-2.74, -0.0, 8.45], [-6.94, -3.55, 10.2], [-4.09, 3.55, 10.2], [-9.1, -2.63, 10.35], [-8.27, 0.0, 12.06], [-4.92, 0.92, 12.24], [-6.1, -0.92, 12.24], [-1.93, 2.63, 13.95], [-6.57, -0.29, 15.66], [-4.45, 0.29, 15.66], [-6.34, -2.63, 15.84], [-1.93, 2.63, 17.52], [-1.7, 0.29, 17.7], [-9.33, -0.29, 17.7], [-4.68, 2.63, 19.41], [-8.86, -0.92, 21.13], [-2.17, 0.92, 21.13], [-7.17, -5.26, 21.31], [-4.68, 2.63, 22.99], [-8.51, -1.7, 23.17], [-2.52, 1.7, 23.17], [-5.51, 0.0, 24.88], [-2.99, 2.34, 26.59], [-8.04, -2.34, 26.59], [-2.76, 0.0, 26.77], [-0.01, -0.0, 28.45], [-3.6, 2.9, 28.63], [-7.41, -2.91, 28.65], [-8.35, 0.09, 30.28], [-0.46, 0.62, 33.22], [-4.32, 3.03, 31.64], [-9.4, -2.09, 32.79], [-5.5, -0.01, 6.65], [-5.34, -2.33, 6.84], [-5.64, 2.3, 6.86], [-8.26, -0.0, 8.45], [-5.28, 1.71, 10.2], [-5.75, -1.71, 10.2], [-7.44, 2.63, 10.35], [-2.76, 0.0, 12.06], [-6.58, -4.33, 12.24], [-4.44, 4.33, 12.24], [-3.59, -2.63, 13.95], [-1.06, -0.29, 15.66], [-9.97, 0.29, 15.66], [-4.68, 2.63, 15.84], [-7.44, 2.63, 17.52], [-7.21, 0.29, 17.7], [-3.82, -0.29, 17.7], [-6.34, -2.63, 19.41], [-3.35, -0.92, 21.13], [-7.68, 0.92, 21.13], [-5.51, 0.0, 21.31], [-6.34, -2.63, 22.99], [-3.0, -1.7, 23.17], [-8.03, 1.7, 23.17], [0.0, 0.0, 24.88], [-4.65, -2.91, 26.59], [-6.38, 2.91, 26.59], [-8.27, 0.0, 26.77], [-5.5, 0.01, 28.49], [-5.29, -2.33, 28.65], [-5.73, 2.34, 28.64], [-2.67, -0.1, 30.39], [-4.85, 1.01, 32.41], [-6.71, -1.77, 32.17], [-7.15, 2.05, 32.75], [-6.89, 1.93, 45.21], [-9.18, 0.25, 45.14], [-5.56, -3.16, 43.72], [-3.46, -1.62, 43.64], [-6.96, 1.88, 42.1], [-9.09, 0.31, 42.08], [-5.57, -3.16, 40.51], [-3.43, -1.59, 40.5], [-6.95, 1.88, 38.93], [-9.1, 0.31, 38.93], [-5.58, -3.17, 37.33], [-3.44, -1.6, 37.37], [-6.97, 1.9, 35.77], [-9.09, 0.34, 35.75], [-5.66, -3.18, 34.08], [-3.41, -1.55, 34.28], [-9.51, -2.01, 45.21], [-4.63, 1.57, 45.14], [-4.86, 3.42, 43.72], [-9.94, -0.3, 43.64], [-2.41, 3.19, 42.1], [-4.54, 1.63, 42.08], [-4.87, 3.41, 40.51], [-9.91, -0.28, 40.5], [-2.41, 3.19, 38.93], [-4.55, 1.63, 38.93], [-4.88, 3.41, 37.34], [-9.9, -0.29, 37.38], [-2.42, 3.19, 35.75], [-4.52, 1.65, 35.76], [-4.9, 3.42, 34.13], [-9.9, -0.25, 34.26], [-4.96, -0.7, 45.21], [-7.25, -2.38, 45.14], [-7.49, -0.53, 43.72], [-5.39, 1.01, 43.64], [-5.04, -0.75, 42.1], [-7.17, -2.31, 42.08], [-7.49, -0.53, 40.51], [-5.36, 1.03, 40.5], [-5.04, -0.75, 38.92], [-7.17, -2.31, 38.92], [-7.51, -0.54, 37.32], [-5.36, 1.03, 37.34], [-5.04, -0.77, 35.74], [-7.14, -2.3, 35.75], [-7.47, -0.52, 34.15], [-5.35, 1.01, 34.33], [-7.59, -4.64, 45.21], [-2.7, -1.06, 45.14], [-2.94, 0.79, 43.72], [-8.01, -2.93, 43.64], [-0.48, 0.56, 42.1], [-2.62, -1.0, 42.08], [-2.94, 0.78, 40.51], [-7.98, -2.91, 40.5], [-0.48, 0.56, 38.94], [-2.62, -1.0, 38.93], [-2.96, 0.78, 37.35], [-7.98, -2.91, 37.37], [-0.48, 0.53, 35.82], [-2.6, -1.0, 35.79], [-2.97, 0.72, 34.21], [-8.01, -2.97, 34.31]], "largest_force_eV_per_A": 0.039}, "notes_on_the_results": {"warnings": ["Alone, the slab of BaAu₂P₄ has states deep in its gap, as a face that isn't fully reconstructed does. Its bare levels, the dipole and the work may therefore be far from a real surface's, and so may the line-up where the crystals hardly bond.", "The Fermi level has reached r²SCAN's own valence band, whose carriers hold it back, so the barriers are less sure. The edges are read just behind the relaxed atoms.", "The joined cell has rearranged, moving an atom of P in BaAu₂P₄ by 1.7 Å, and another search could end elsewhere.", "The crystals have begun to react or mix, and the values include that. These atoms have lost at least half of their shortest bonds to their own crystal, and are bonded to the other: 1 P of BaAu₂P₄ (from P to B), 1 P of BaAu₂P₄ (from P to Nb) and 1 Au of BaAu₂P₄ (from P to B)."], "why_null": "Values of bare_ionisation_energy_eV, bare_electron_affinity_eV, interface_dipole_eV and other_endings that aren't known to be sound are left out."}, "run_times": ["structure search with the learned potential PET-MAD and D3 (134 atoms): 311 s on 16 vCPUs (AMD EPYC).", "r²SCAN+rVV10 potentials and edges of a bulk crystal in our DFT code (14 atoms): 11 s on 16 vCPUs (AMD EPYC).", "HSE06 band edges of a bulk crystal in our DFT code (14 atoms): 13 s on 16 vCPUs (AMD EPYC).", "r²SCAN+rVV10 relaxation of a slab in our DFT code, 3 runs (64 to 134 atoms): 88 to 309 s each on 16 vCPUs (AMD EPYC).", "r²SCAN+rVV10 single point of a slab in our DFT code, 3 runs (64 to 134 atoms): 38 to 384 s each on 16 vCPUs (AMD EPYC).", "structure search with the learned potential PET-MAD and D3 (134 atoms): 253 s on 16 vCPUs (AMD EPYC).", "r²SCAN+rVV10 single point of a slab in our DFT code, 4 runs (70 to 134 atoms): 66 to 391 s each on 16 vCPUs (AMD EPYC, Intel Xeon).", "r²SCAN+rVV10 single point of a slab in our DFT code (64 atoms): 156 s on 8 vCPUs (Intel Xeon).", "potentials and band edges of a bulk crystal in our DFT code, in r²SCAN+rVV10 (14 atoms): 6 s on 16 vCPUs (AMD EPYC).", "r²SCAN+rVV10 relaxation of a slab in our DFT code, 2 runs (70 to 134 atoms): 55 to 162 s each on 16 vCPUs (AMD EPYC, Intel Xeon).", "energies of bare slabs, with their faces cut and relaxed, in the learned potential PET-MAD with D3 (70 atoms): 28 s on 4 vCPUs (Intel Xeon).", "HSE06 band edges of BaAu₂P₄, at listed points and over the zone, in our DFT code (14 atoms): 24 s on 16 vCPUs (Intel Xeon)."]}